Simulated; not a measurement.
{"formula": "BaGaAsO", "space_group": "P6_3mc", "property": "infrared spectrum", "method": {"name": "r²SCAN, from the harmonic vibrations at Γ and the Born charges", "program": "dft", "known_error": "In our tests of r²SCAN on 200 measured infrared and Raman lines of 41 crystals, half of the frequencies were within 1.6% and nine in ten within 7%, soft ones worst, but no intensity was compared with a measurement."}, "notes": ["By symmetry, the optical modes are 4E2, seen in Raman spectra alone; 3A1 + 3E1, seen in both Raman and infrared spectra; and 4B1, seen in neither.", "Only a few kinds of bond are examined in naming a mode's motion, so it may also stretch others.", "The lines are at their harmonic, transverse frequencies. Stability away from Γ wasn't calculated. Intensities are areas, averaged over directions and for a mole of the formula as it's written. A relative one has the largest as 100, and is null where symmetry forbids the line. Brackets give the direction of the field that is absorbed. Only the main shares of the kinetic energy are given.", "The remaining notes are on the crystal's structure and ground state.", "The gap in r²SCAN is typically 20 to 30% too narrow, by our tests."], "values": {"infrared_active_lines": 6, "strongest_line_cm-1": 296, "its_intensity_km_per_mol": 896, "total_intensity_km_per_mol": 2174, "highest_polar_longitudinal_frequency_cm-1": 636, "lines": [{"frequency_cm-1": 49, "symmetry": "E2", "relative_intensity": null, "raman_active": true, "kinetic_energy": "Ba 53%, Ga 23%, As 19%"}, {"frequency_cm-1": 73, "symmetry": "E2", "relative_intensity": null, "raman_active": true, "kinetic_energy": "Ba 41%, As 33%, Ga 25%"}, {"frequency_cm-1": 86, "symmetry": "E1 (⊥ c)", "relative_intensity": 2, "raman_active": true, "kinetic_energy": "Ba 48%, As 27%, Ga 24%"}, {"frequency_cm-1": 88, "symmetry": "B1", "relative_intensity": null, "raman_active": false, "kinetic_energy": "Ba 44%, Ga 29%, As 20%"}, {"frequency_cm-1": 125, "symmetry": "B1", "relative_intensity": null, "raman_active": false, "kinetic_energy": "Ba 49%, As 41%"}, {"frequency_cm-1": 126, "symmetry": "A1 (∥ c)", "relative_intensity": 12, "raman_active": true, "kinetic_energy": "Ba 51%, As 37%"}, {"frequency_cm-1": 209, "symmetry": "E2", "relative_intensity": null, "raman_active": true, "kinetic_energy": "Ga 51%, As 48%", "motion": "stretches Ga–As"}, {"frequency_cm-1": 210, "symmetry": "E1 (⊥ c)", "relative_intensity": 51, "raman_active": true, "kinetic_energy": "Ga 52%, As 48%", "motion": "stretches Ga–As"}, {"frequency_cm-1": 211, "symmetry": "A1 (∥ c)", "relative_intensity": 0, "raman_active": true, "kinetic_energy": "Ga 52%, As 37%", "motion": "shifts GaO groups"}, {"frequency_cm-1": 214, "symmetry": "B1", "relative_intensity": null, "raman_active": false, "kinetic_energy": "Ga 48%, As 39%"}, {"frequency_cm-1": 296, "symmetry": "E1 (⊥ c)", "relative_intensity": 100, "raman_active": true, "kinetic_energy": "O 94%", "motion": "turns GaO groups"}, {"frequency_cm-1": 300, "symmetry": "E2", "relative_intensity": null, "raman_active": true, "kinetic_energy": "O 94%", "motion": "turns GaO groups"}, {"frequency_cm-1": 571, "symmetry": "A1 (∥ c)", "relative_intensity": 77, "raman_active": true, "kinetic_energy": "O 85%, Ga 15%", "motion": "stretches Ga–O"}, {"frequency_cm-1": 637, "symmetry": "B1", "relative_intensity": null, "raman_active": false, "kinetic_energy": "O 86%", "motion": "stretches Ga–O"}]}, "structure": {"cell": {"a": 4.153, "c": 12.34}, "sites": [["Ba", "2b", "1/3", "2/3", 0], ["Ga", "2a", 0, 0, 0.222], ["As", "2b", "1/3", "2/3", 0.2901], ["O", "2a", 0, 0, 0.0718]], "relaxed_in": "r²SCAN", "starting_structure": "a guess, made by putting other elements into another crystal's structure, and relaxing or resizing it with learned potentials"}, "ground_state": {"method": "r²SCAN", "program": "dft", "energy_above_hull_meV_per_atom": 0, "magnetic_order": "none"}, "notes_on_the_results": {"notes": ["The Born charges, as means over directions and each element's atoms, are 2.74 for Ba, 2.57 for Ga, −2.51 for As and −2.80 for O. A line's dipole needn't follow from the mean Born charges, since their principal values run from 1.81 to 2.94 for Ga and from −3.04 to −1.44 for As."]}, "run_times": {"this_property": ["r²SCAN DFPT Γ-point phonons, permittivity and Born charges with their ground state (8 atoms, 192 k-points, 980-point k-mesh for the density and further k-points of its own for the field's response): 79 s on 16 vCPUs (AMD EPYC)."]}}